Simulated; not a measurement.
{"formula": "FrBiF6", "space_group": "R-3", "property": "effective masses", "method": {"name": "r²SCAN without spin–orbit coupling or phonons, as the bare bands' conductivity masses, averaged over each edge's carriers at 300 K", "program": "The DFT code and BoltzTraP2 26.3.1"}, "notes": ["A carrier's mass is the harmonic mean over directions.", "The distance to the next band is the least at one k-point, among the states within 0.1 eV of the edge.", "Spin–orbit coupling on its heavy atoms can change the masses markedly.", "Coordinates of k are in the reciprocal axes of the conventional cell.", "The remaining notes are on the crystal's structure and ground state.", "Nearly all the compounds of Fr from which the hull is built are copies of like elements' compounds, so a missing competing phase is likelier than usual.", "The gap of a halide in r²SCAN is typically 25 to 35% too narrow, by our tests.", "With spin–orbit coupling a gap in r²SCAN is usually too narrow, so it needn't be nearer the real one than the gap without."], "caution": "Some of these results are doubtful; see the notes after them.", "values": {"electron_mass_mₑ": 1.3, "electron_masses_by_direction_mₑ": {"in the ab plane": 1.1, "along c": 1.6}, "electron_density_of_states_mass_mₑ": 1.2, "effective_density_of_conduction_states_at_300_K_per_cm3": 3.2e+19, "conduction_bottom_at": "Γ", "distance_to_the_next_conduction_band_eV": "over 5", "hole_mass_mₑ": 7.8, "hole_masses_by_direction_mₑ": {"in the ab plane": 6.5, "along c": 13}, "hole_density_of_states_mass_mₑ": 16, "effective_density_of_valence_states_at_300_K_per_cm3": 1.6e+21, "valence_top_at": "zone-boundary point k = (0.5, 0, 0.5)", "distance_to_the_next_valence_band_eV": 0.0}, "structure": {"cell": {"a": 8.078, "c": 8.345}, "sites": [["Fr", "3a", 0, 0, 0], ["Bi", "3b", 0, 0, 0.5], ["F", "18f", 0.0473, 0.2198, 0.642]], "relaxed_in": "r²SCAN", "starting_structure": "a guess, made by putting other elements into another crystal's structure, with its cell estimated from like compounds, by learned potentials and a fit to DFT's volumes"}, "ground_state": {"method": "r²SCAN", "program": "dft", "energy_above_hull_meV_per_atom": 0, "magnetic_order": "none"}, "notes_on_the_results": {"notes": ["Electrons, whose edge lies at Γ: 1.15 mₑ in the ab plane and 1.58 along c, with a harmonic mean of 1.26. Their density-of-states mass, with all bands and valleys, is 1.18 mₑ. At the edge's own wavevector, the next band lies 6.11 eV higher. Among the states within 0.1 eV of the edge, that vertical distance falls to about 5.93 eV."], "on_the_method": {"known_error": "We have no test on bands as narrow as its holes', whose masses depend strongly on the functional, and whose real carriers often hop as small polarons."}}, "run_times": {"this_property": ["r²SCAN single point with band energies, 2 runs (8 atoms, 81 k-points): 5 s (bands at 59 k-points) and 20 s (bands at 106 k-points) on 4 vCPUs.", "r²SCAN single point with band energies, 3 runs (8 atoms, 81 k-points): from 5 s (bands at 296 k-points) to 14 s (bands at 320 k-points) on 16 vCPUs, summing to 32 s.", "BoltzTraP2, band interpolation and Boltzmann transport (8 atoms, 9 bands, 421 irreducible k-points): 11 s on 4 vCPUs (AMD EPYC).", "Together these used 11 vCPU-minutes."]}}